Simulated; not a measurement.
{"material": "amorphous Ge₂₂Si₁₀S₆₈", "family": "chalcogenide glasses", "design": {"Ge": 22, "As": 0, "Sb": 0, "Si": 10, "Ga": 0, "chalcogens": {"S": 100}}, "nominal_atomic_percent": {"Ge": 22, "Si": 10, "S": 68.0}, "method": "One small cell of this glass, which a learned potential quenched from the melt. r²SCAN-D3 in the DFT code relaxed the atoms without spin, in a cell whose volume the potential had set, and HSE06 was run on the result. A gap lies between a cell's highest filled and lowest empty levels at Γ. The gap without tail states leaves about four orbitals per hundred atoms out of each band. The formation energy is from the elements' crystals, with no correction. The quench is many orders of magnitude faster than any real melt's, and the glass has no hydrogen or pores, so a deposited film may be denser or lighter. This composition may crystallise or unmix when it is really melted. In tests r²SCAN-D3 lowered the potential's resting cells by 20 to 75 meV/atom, so the potential's structures are approximate.", "check_against_measurements": "None of these values has been checked against measurements.", "atoms_in_the_cell": {"Ge": 18, "S": 55, "Si": 8}, "shows_crystalline_order": false, "formation_energy_ev_per_atom": -0.389, "r2scan_gap_ev": 2.37, "r2scan_gap_without_tail_states_ev": 2.783, "hse06_gap_ev": 3.138, "hse06_gap_without_tail_states_ev": 3.544, "relaxation": {"converged": true, "steps": 28, "energy_change_ev": -2.187, "largest_force_left_ev_per_angstrom": 0.037}, "structure_from_the_learned_potential": {"cubic_cell_side_angstrom": 13.683, "positions_angstrom": {"Ge": [[4.584, 6.295, 10.547], [5.592, 8.735, 12.515], [2.465, 9.504, 5.622], [12.038, 2.417, 9.137], [3.809, 5.247, 2.46], [5.014, 0.506, 8.629], [3.748, 11.256, 12.773], [0.615, 0.676, 1.985], [7.697, 7.25, 10.137], [2.614, 2.522, 0.939], [3.409, 12.286, 6.418], [1.376, 7.352, 3.56], [10.616, 8.006, 11.155], [11.085, 2.081, 12.457], [9.549, 6.048, 3.007], [6.731, 5.386, 2.755], [3.902, 0.921, 11.834], [3.987, 3.54, 9.727]], "S": [[5.255, 6.918, 2.103], [5.755, 7.613, 9.16], [5.91, 9.738, 0.863], [2.063, 2.008, 3.047], [2.71, 9.075, 3.354], [6.604, 13.001, 7.595], [4.234, 0.278, 5.181], [7.173, 12.355, 4.185], [5.315, 11.715, 0.625], [5.507, 4.339, 11.159], [11.381, 3.183, 0.697], [4.855, 2.613, 7.88], [0.786, 1.612, 13.667], [2.954, 5.469, 9.278], [10.365, 9.508, 12.818], [10.515, 8.006, 2.593], [8.281, 5.249, 9.325], [10.37, 1.07, 8.531], [7.28, 1.86, 5.37], [3.064, 13.123, 8.467], [13.371, 11.553, 12.514], [13.285, 7.729, 4.878], [10.334, 5.981, 12.137], [9.31, 2.796, 11.297], [13.19, 0.506, 6.62], [10.656, 0.133, 13.453], [7.461, 7.526, 12.339], [5.792, 0.55, 10.728], [2.369, 9.779, 0.071], [3.878, 7.297, 12.408], [12.872, 10.075, 1.573], [13.511, 8.056, 12.398], [0.022, 2.226, 7.667], [2.534, 12.853, 11.894], [5.326, 3.682, 3.021], [1.476, 11.599, 5.614], [12.281, 0.511, 2.964], [4.489, 1.525, 0.227], [11.412, 5.026, 3.633], [2.705, 4.71, 0.587], [9.315, 8.6, 9.47], [1.72, 12.405, 1.999], [8.915, 1.276, 2.473], [9.977, 13.101, 5.47], [7.924, 6.047, 4.523], [11.601, 4.603, 9.166], [2.498, 5.549, 4.251], [0.16, 6.813, 1.761], [10.605, 2.566, 5.325], [2.493, 2.272, 10.764], [4.524, 10.379, 6.298], [12.725, 8.155, 10.483], [8.415, 5.148, 1.32], [12.856, 1.898, 11.123], [4.991, 10.37, 11.135]], "Si": [[10.867, 1.287, 1.554], [11.086, 0.878, 6.537], [12.265, 6.927, 3.184], [9.941, 4.684, 10.508], [6.322, 13.605, 5.532], [0.789, 11.099, 0.617], [12.423, 9.758, 13.198], [9.154, 1.177, 4.589]]}}, "structure_relaxed_by_dft": {"cubic_cell_side_angstrom": 13.683, "positions_angstrom": {"Ge": [[4.546, 6.371, 10.492], [5.623, 8.735, 12.549], [2.618, 9.062, 6.086], [11.931, 2.602, 8.759], [4.033, 5.157, 3.155], [5.015, 0.572, 8.763], [3.946, 11.359, 12.974], [0.683, 0.805, 1.874], [7.592, 7.531, 9.973], [2.844, 2.639, 1.173], [3.209, 12.096, 6.832], [1.472, 7.208, 3.81], [10.596, 8.539, 10.8], [11.033, 2.412, 12.085], [9.786, 5.625, 3.265], [6.919, 5.211, 3.402], [4.083, 1.084, 12.061], [3.985, 3.629, 9.764]], "S": [[5.48, 6.834, 2.916], [5.585, 7.795, 9.088], [5.718, 9.5, 1.011], [2.06, 2.015, 3.175], [2.699, 9.019, 3.733], [6.744, 13.4, 7.602], [3.918, 13.645, 5.416], [6.043, 10.992, 5.14], [5.568, 11.557, 0.826], [5.662, 4.487, 10.934], [11.39, 3.258, 0.448], [4.488, 2.557, 7.887], [1.035, 1.979, 0.02], [2.87, 5.504, 9.303], [10.418, 9.873, 12.603], [10.701, 7.532, 2.56], [8.276, 5.686, 8.947], [10.31, 1.14, 8.298], [6.802, 0.408, 3.987], [3.279, 12.855, 8.901], [13.395, 11.99, 12.652], [13.312, 7.479, 5.046], [10.529, 6.431, 11.618], [9.277, 3.314, 11.065], [12.843, 0.83, 6.025], [10.522, 0.379, 12.82], [7.474, 7.529, 12.203], [5.917, 0.805, 10.812], [2.433, 9.921, 0.08], [3.876, 7.337, 12.358], [13.028, 9.865, 1.343], [13.514, 8.55, 11.814], [13.447, 2.494, 7.107], [2.758, 13.0, 12.139], [5.445, 3.596, 3.883], [1.369, 11.097, 6.371], [12.255, 0.423, 2.451], [4.738, 1.627, 0.433], [11.697, 4.622, 3.759], [3.301, 4.797, 1.072], [9.009, 9.14, 9.36], [1.71, 12.526, 2.046], [9.023, 0.725, 1.962], [9.942, 12.873, 5.271], [8.355, 5.872, 4.96], [11.401, 4.747, 8.526], [2.531, 5.463, 4.735], [0.426, 6.534, 1.963], [9.609, 2.41, 5.104], [2.636, 2.456, 11.076], [4.803, 10.358, 6.678], [12.619, 8.957, 9.988], [8.395, 4.665, 1.82], [12.826, 2.278, 10.775], [5.118, 10.468, 11.28]], "Si": [[10.889, 1.263, 1.05], [10.714, 0.95, 6.212], [12.458, 6.578, 3.303], [9.962, 5.083, 10.065], [5.957, 13.086, 5.643], [0.839, 11.224, 0.625], [12.494, 10.066, 12.974], [8.923, 0.674, 4.096]]}}, "run_times": ["a learned potential's quench at 0.5 K/ps in LAMMPS, 4 melts to a run, 4 runs (400 atoms): 4,484 to 4,574 s each on 4 vCPUs (Intel Xeon).", "a learned potential's quench of 6 small cells in LAMMPS (81 atoms): 156 s on 4 vCPUs (Intel Xeon).", "r²SCAN-D3 relaxation, 6 runs (79 to 81 atoms): 50 to 421 s each on 16 vCPUs (AMD EPYC, Intel Xeon).", "r²SCAN-D3 single point, 6 runs (79 to 81 atoms): 6 to 12 s each on 16 vCPUs (AMD EPYC, Intel Xeon).", "HSE06 single point, 6 runs (79 to 81 atoms): 27 to 36 s each on 16 vCPUs (AMD EPYC)."]}